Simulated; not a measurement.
{"material": "P2₁/c Ag₂SiS₃(001) on Fm-3m CaO(100)", "family": "junctions of semiconductors and insulators", "design": {"substrate": "CaO", "film": "Ag2SiS3", "fit": 1}, "method": "One abrupt interface between two stoichiometric slabs in vacuum, at 0 K, with the film strained to the substrate. Indices are on the axes of each space group's standard setting. Each crystal was relaxed beforehand in r²SCAN+rVV10 in VASP. The learned potential PET-MAD ranked its faces and endings, and with D3 chose the arrangement, and but for magnetic metals and some other magnets set the film's thinning and inner displacements and each slab's far face, which DFT holds as they are. r²SCAN+rVV10 in our DFT code (PAW, 480 eV, dipole correction) relaxed up to 6 Å on each side of the interface, and the same atoms of each slab alone, for up to three pairs of endings. The values are those of the pair with the highest work of separation less the cost of its two cuts, which is the potential's less what the bare slabs gain in DFT. Band edges are those of the unstrained bulk crystals in HSE06, plus any spin–orbit shift from r²SCAN in VASP, lined up by the atoms' potentials in each slab's middle, and followed to the interface along any field there.", "check_against_measurements": {"summary": "The valence offsets were compared with published measurements on 103 pairs, whatever face was measured, and the conduction offsets on 40, many of them derived from measured gaps. They were 0.91 and 0.93 eV off (root mean square). Half of the valence offsets were within 0.38 eV, but 19 missed by over 1 eV, and the worst by 3.9 eV. Sorted afterwards, those with a face that is said to be made neutral by a partly filled plane, or with a warning of a field, did no better than predicting no change, and those with a gap of over 6 eV were about 1.2 eV off. The work and the dipole are unchecked. About a fifth of the library was added after this comparison: most of its magnets, ordered alloys and semimetals, every crystal of over 24 atoms, and those with Pr, Nd or a noble gas.", "properties": {"valence offset": {"bar": "missed, with a mean error in a change of 0.92 eV, against a bar of 0.35 and 1.76 for predicting no change", "least_change_taken_as_resolved": "0.95 eV"}, "conduction offset": {"bar": "missed, with a mean error in a change of 0.70 eV, against a bar of 0.35 and 1.42 for predicting no change", "least_change_taken_as_resolved": "0.95 eV"}}}, "known_limit": "Our DFT code often warns that a k-mesh, which is shifted off Γ, lacks the crystal's symmetry. For 107 bulk crystals with that warning, the HSE06 gaps were within 0.1 eV of VASP's. Its effect on the slabs is untested.", "warnings": ["Nothing tests how far the two crystals would react in time, or whether this interface could be grown. Other faces, endings or oxygen contents can give very different values."], "caution": "Some of these results are doubtful; see the notes after them.", "substrate": {"formula": "CaO", "space_group": "Fm-3m", "lattice_lengths_A": [4.793, 4.793, 4.793], "face": "(100)", "cells_in_the_ending": 1, "outer_planes_before_relaxing": "CaO, CaO at 2.4 Å", "on_the_relaxed_bare_face": "each element's outermost atom lies at a depth of 0.0 Å for Ca and 0.0 Å for O", "hse06_gap_eV": 5.31, "r2scan_rvv10_gap_without_spin_orbit_coupling_eV": 4.16, "spin_orbit_coupling_included": false, "bare_ionisation_energy_eV": 5.2, "bare_electron_affinity_eV": -0.12}, "film": {"formula": "Ag2SiS3", "space_group": "P2_1/c", "lattice_lengths_A": [6.587, 6.612, 13.043], "face": "(001)", "cells_in_the_ending": 1, "outer_planes_before_relaxing": "Ag, S₂ at 1.1 Å, Ag at 1.6 Å, Si₂S at 2.8 Å (the cut goes through a plane of Ag₂, and leaves it partly filled, with Ag)", "on_the_relaxed_bare_face": "each element's outermost atom lies at a depth of 0.0 Å for Ag, 0.1 Å for S and 1.9 Å for Si", "note": "The lattice lengths are the unstrained crystal's, and the bare levels the strained film's.", "hse06_gap_eV": 2.51, "r2scan_rvv10_gap_without_spin_orbit_coupling_eV": 1.82, "spin_orbit_coupling_included": true, "bare_ionisation_energy_eV": 6.18, "bare_electron_affinity_eV": 3.67}, "fit": "1 cell of Ag₂SiS₃(001) on 4 of CaO(100), with [010] along [011], in 45.9 Å² and 112 atoms; the film is strained by +2.9% and +2.5% in the plane and −3.5% along its normal", "values": {"valence_offset_eV": 0.12, "conduction_offset_eV": -2.68, "work_of_separation_J_per_m2": 0.59, "shortest_distance_across_A": 2.26, "interface_dipole_eV": 1.1, "alignment": "between types I and II, as the two valence edges are nearly level"}, "standard_errors": {"valence_offset_eV": 0.09, "conduction_offset_eV": 0.09, "interface_dipole_eV": 0.09}, "definitions": {"valence_offset_eV": "The film's valence edge less the substrate's.", "conduction_offset_eV": "The film's conduction edge less the substrate's.", "work_of_separation_J_per_m2": "The energy to part the interface into two relaxed slabs, with the film still strained.", "shortest_distance_across_A": "The shortest distance between an atom of the substrate and one of the film.", "interface_dipole_eV": "How far joining raises the film's levels against the substrate's, from where a common vacuum level puts them.", "standard_errors": "Rough allowances for tied endings, a field in a slab, charge in r²SCAN's bands or a semimetal's gap on the k-mesh. They aren't statistical, and leave out the method's own error."}, "search": ["the learned potential PET-MAD, with D3's dispersion, relaxed 32 placings of 2 pairs of endings, and has a work of separation of 0.67 J/m² for this one", "CaO ends, before relaxing and in one cell of its face, in CaO, CaO at 2.4 Å", "Ag₂SiS₃ ends, before relaxing and in one cell of its face, in Ag, S₂ at 1.1 Å, Ag at 1.6 Å, Si₂S at 2.8 Å (the cut goes through a plane of Ag₂, and leaves it partly filled, with Ag)"], "other_endings": ["in the same DFT with Ag₂SiS₃ ending in Ag, S₂ at 1.2 Å, Ag at 1.7 Å, Si₂S at 2.8 Å (the cut goes through a plane of Ag₂, and leaves it partly filled, with Ag), which ranks 0.00 J/m² behind: valence offset −0.06 eV, conduction offset −2.86 eV, dipole +0.93 eV and work of separation 0.58 J/m², with a bare ionisation energy of 6.18 eV for Ag₂SiS₃ and Ag–O nearest across (its joined cell's furthest atom, of Ag, moved 0.42 Å)", "another pair of endings ties with the first, in this ranking or in the potential's alone, so its values could have come first"], "bonding": "shortest distance across 2.26 Å (Ag–O, the film's atom first); contacts within 1.17 times their covalent radii and 0.7 Å of both atoms' shortest: Ag–O 2.2 per nm² at 2.26 Å, S–Ca 4.4 per nm² at 2.96–2.99 Å", "structure": {"cell_A": [[6.778, 0.0, 0.0], [0.0, 6.778, 0.0], [0.0, 0.0, 53.76]], "symbols": "Ca O Ca O Ca O Ca O Ca O Ca O Ca O Ca O Ca O Ca O Ca O Ca O Ca O Ca O Ca O Ca O Ca O Ca O Ca O Ca O Ca O Ca O Ca O Ca O Ca O Ca O Ca O Ca O Ca O Ca O Ca O Ca O Ag S S Ag S Si Si S Ag S S Ag Ag S S Ag S Si Si S Ag S S Ag Ag S S Ag S Si Si S Ag S S Ag Ag S S Ag S Si Si S Ag S S Ag", "substrate_atoms": 64, "positions_from_the_learned_potential_A": [[1.7, 1.69, 6.89], [6.78, 6.78, 6.92], [0.0, 6.78, 9.25], [1.69, 1.69, 9.26], [1.69, 1.69, 11.64], [0.0, 6.78, 11.64], [0.0, 6.78, 14.04], [1.69, 1.69, 14.04], [1.69, 1.69, 16.44], [0.0, 6.78, 16.44], [0.0, 6.78, 18.83], [1.69, 1.69, 18.83], [1.7, 1.69, 21.23], [6.77, 0.01, 21.2], [0.04, 6.76, 23.63], [1.7, 1.7, 23.52], [1.7, 5.08, 6.89], [6.78, 3.39, 6.92], [0.0, 3.39, 9.25], [1.69, 5.08, 9.26], [1.69, 5.08, 11.64], [0.0, 3.39, 11.64], [0.0, 3.39, 14.04], [1.69, 5.08, 14.04], [1.69, 5.08, 16.44], [0.0, 3.39, 16.44], [0.0, 3.39, 18.83], [1.69, 5.08, 18.83], [1.69, 5.09, 21.21], [6.77, 3.39, 21.22], [0.03, 3.43, 23.6], [1.69, 5.09, 23.49], [5.08, 1.69, 6.89], [3.39, 6.78, 6.92], [3.39, 6.78, 9.25], [5.08, 1.69, 9.26], [5.08, 1.69, 11.64], [3.39, -0.0, 11.64], [3.39, -0.0, 14.04], [5.08, 1.69, 14.04], [5.08, 1.69, 16.44], [3.39, -0.0, 16.44], [3.39, -0.0, 18.83], [5.08, 1.69, 18.83], [5.08, 1.69, 21.24], [3.4, 0.01, 21.22], [3.36, 6.74, 23.63], [5.08, 1.7, 23.6], [5.08, 5.08, 6.89], [3.39, 3.39, 6.92], [3.39, 3.39, 9.25], [5.08, 5.08, 9.26], [5.08, 5.08, 11.64], [3.39, 3.39, 11.64], [3.39, 3.39, 14.04], [5.08, 5.08, 14.04], [5.08, 5.08, 16.44], [3.39, 3.39, 16.44], [3.39, 3.39, 18.83], [5.08, 5.08, 18.83], [5.08, 5.09, 21.24], [3.39, 3.38, 21.2], [3.35, 3.41, 23.62], [5.09, 5.09, 23.52], [1.78, 4.45, 46.87], [0.26, 2.59, 46.82], [3.4, 6.21, 46.76], [2.39, 1.57, 45.95], [6.39, 5.59, 45.1], [6.31, 3.41, 45.03], [4.23, 5.46, 44.99], [4.15, 3.29, 44.86], [1.12, 0.28, 43.58], [0.43, 2.69, 43.27], [3.52, 6.38, 43.23], [1.98, 4.41, 42.17], [5.38, 1.15, 42.18], [0.11, 5.95, 41.15], [3.84, 2.91, 41.08], [4.46, 5.33, 40.59], [0.66, 2.33, 39.62], [0.78, 0.16, 39.42], [2.83, 2.26, 39.37], [2.94, 0.08, 39.17], [5.91, 3.87, 38.19], [6.54, 6.28, 37.71], [3.49, 3.25, 37.64], [5.0, 1.27, 36.62], [1.62, 4.79, 36.62], [0.1, 2.82, 35.59], [3.15, 6.56, 35.51], [2.51, 2.2, 35.02], [6.32, 5.99, 34.06], [6.23, 3.82, 33.86], [4.15, 5.87, 33.8], [4.07, 3.71, 33.61], [1.1, 0.72, 32.64], [0.46, 3.14, 32.16], [3.51, 0.11, 32.07], [1.98, 4.91, 31.05], [5.38, 1.65, 31.06], [0.12, 6.43, 29.97], [3.83, 3.37, 29.94], [4.42, 5.85, 29.62], [0.71, 2.79, 28.41], [0.79, 0.63, 28.24], [2.88, 2.69, 28.22], [2.96, 0.51, 27.97], [5.81, 4.41, 27.39], [6.56, 6.67, 26.56], [3.57, 3.71, 26.51], [5.08, 1.79, 25.9]], "relaxed_positions_A": [[1.7, 1.69, 6.89], [6.78, 6.78, 6.92], [0.0, 6.78, 9.25], [1.69, 1.69, 9.26], [1.69, 1.69, 11.64], [0.0, 6.78, 11.64], [0.0, 6.78, 14.04], [1.69, 1.69, 14.04], [1.69, 1.69, 16.44], [0.0, 6.78, 16.44], [0.0, 6.78, 18.83], [1.69, 1.69, 18.83], [1.7, 1.69, 21.22], [6.77, 0.01, 21.23], [0.04, 6.76, 23.62], [1.69, 1.7, 23.53], [1.7, 5.08, 6.89], [6.78, 3.39, 6.92], [0.0, 3.39, 9.25], [1.69, 5.08, 9.26], [1.69, 5.08, 11.64], [0.0, 3.39, 11.64], [0.0, 3.39, 14.04], [1.69, 5.08, 14.04], [1.69, 5.08, 16.44], [0.0, 3.39, 16.44], [0.0, 3.39, 18.83], [1.69, 5.08, 18.83], [1.69, 5.09, 21.2], [6.77, 3.38, 21.24], [0.04, 3.42, 23.58], [1.69, 5.08, 23.5], [5.08, 1.69, 6.89], [3.39, 6.78, 6.92], [3.39, 6.78, 9.25], [5.08, 1.69, 9.26], [5.08, 1.69, 11.64], [3.39, 0.0, 11.64], [3.39, 0.0, 14.04], [5.08, 1.69, 14.04], [5.08, 1.69, 16.44], [3.39, 0.0, 16.44], [3.39, 0.0, 18.83], [5.08, 1.69, 18.83], [5.08, 1.69, 21.23], [3.4, 0.0, 21.24], [3.35, 6.74, 23.61], [5.08, 1.7, 23.63], [5.08, 5.08, 6.89], [3.39, 3.39, 6.92], [3.39, 3.39, 9.25], [5.08, 5.08, 9.26], [5.08, 5.08, 11.64], [3.39, 3.39, 11.64], [3.39, 3.39, 14.04], [5.08, 5.08, 14.04], [5.08, 5.08, 16.44], [3.39, 3.39, 16.44], [3.39, 3.39, 18.83], [5.08, 5.08, 18.83], [5.08, 5.09, 21.23], [3.4, 3.38, 21.22], [3.35, 3.41, 23.59], [5.09, 5.08, 23.55], [1.79, 4.45, 46.87], [0.27, 2.59, 46.81], [3.4, 6.21, 46.76], [2.4, 1.57, 45.94], [6.4, 5.6, 45.1], [6.32, 3.41, 45.02], [4.24, 5.46, 44.99], [4.16, 3.29, 44.85], [1.12, 0.28, 43.58], [0.44, 2.69, 43.26], [3.53, 6.38, 43.23], [1.99, 4.41, 42.17], [5.39, 1.15, 42.17], [0.12, 5.95, 41.14], [3.85, 2.92, 41.07], [4.47, 5.33, 40.59], [0.67, 2.34, 39.61], [0.78, 0.16, 39.41], [2.83, 2.26, 39.36], [2.94, 0.08, 39.16], [5.91, 3.87, 38.19], [6.54, 6.28, 37.7], [3.49, 3.25, 37.63], [5.0, 1.28, 36.62], [1.63, 4.79, 36.61], [0.11, 2.82, 35.59], [3.15, 6.56, 35.5], [2.52, 2.2, 35.02], [6.32, 5.99, 34.05], [6.24, 3.83, 33.86], [4.15, 5.88, 33.8], [4.07, 3.71, 33.6], [1.1, 0.72, 32.63], [0.47, 3.14, 32.15], [3.51, 0.11, 32.07], [1.99, 4.91, 31.04], [5.39, 1.65, 31.05], [0.12, 6.46, 30.02], [3.82, 3.37, 29.98], [4.45, 5.82, 29.55], [0.72, 2.79, 28.43], [0.78, 0.62, 28.25], [2.89, 2.69, 28.22], [2.95, 0.51, 28.0], [5.86, 4.36, 27.28], [6.53, 6.67, 26.59], [3.55, 3.73, 26.53], [5.07, 1.8, 25.89]], "largest_force_eV_per_A": 0.034}, "notes_on_the_results": {"warnings": ["Ag₂SiS₃'s bare levels, and so the dipole, are those of its partly filled plane, and may be far from a real surface's. So may the line-up, where the crystals hardly bond."]}, "run_times": ["structure search with the learned potential PET-MAD and D3 (112 atoms): 215 s on 16 vCPUs (AMD EPYC).", "r²SCAN+rVV10 potentials and edges of a bulk crystal in our DFT code, 2 runs (2 to 24 atoms): 4 to 13 s each on 16 vCPUs (AMD EPYC).", "HSE06 band edges of a bulk crystal in our DFT code (2 atoms): 9 s on 16 vCPUs (AMD EPYC).", "HSE06 band edges of a bulk crystal in our DFT code (24 atoms): 30 s on 60 vCPUs (AMD EPYC).", "r²SCAN+rVV10 relaxation of a slab in our DFT code, 5 runs (48 to 112 atoms): 48 to 924 s each on 16 vCPUs (AMD EPYC).", "r²SCAN+rVV10 single point of a slab in our DFT code, 5 runs (48 to 112 atoms): 24 to 251 s each on 16 vCPUs (AMD EPYC, Intel Xeon)."]}